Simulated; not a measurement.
{"formula": "Sr2CmRuO6", "space_group": "P2_1/c", "property": "Bader charges", "method": {"name": "r²SCAN, with Bader's analysis of the density", "program": "our DFT code", "known_error": "In our tests on over 100 crystals, our DFT code's and VASP's mean charges of an element differed by 0.01 e in the median, and by about 0.3 e at most, in perchlorates, where our DFT code's match a calculation with all the electrons."}, "notes": ["A Bader charge is not an oxidation state: in a salt it's usually smaller, and in an alloy it also counts how the atoms share the space.", "Our own script averages the atoms' charges, and gives any maximum of the density on a bond between two like atoms of a non-metal or metalloid to those atoms.", "The values leave out spin–orbit coupling.", "The remaining notes are on the crystal's structure and ground state.", "Nearly all the compounds of Cm from which the hull is built are copies of like elements' compounds, so a missing competing phase is likelier than usual.", "The ground state's two gaps alone don't show whether spin–orbit coupling has inverted the bands.", "With spin–orbit coupling a gap in r²SCAN is usually too narrow, unless the bands are inverted, so it needn't be nearer the real one than the gap without.", "The magnetic orders were compared without spin–orbit coupling, which is strong on Ru, and can change which is lowest.", "r²SCAN can choose the wrong magnetic order, or give one to a crystal that really has none."], "caution": "The crystal's structure or ground state is in some doubt; see the notes after the results.", "values": {"mean_charges_e": {"Sr": 1.62, "Cm": 2.08, "Ru": 2.1, "O": -1.24}, "mean_basin_volumes_Å3": {"Sr": 16.6, "Cm": 16.2, "Ru": 9.9, "O": 13.6}}, "structure": {"cell": {"a": 5.81, "b": 5.888, "c": 10.049, "beta": 124.82}, "sites": [["Sr", "4e", 0.2609, 0.0405, 0.7509], ["Cm", "2a", 0, 0, 0], ["Ru", "2d", 0.5, 0, 0.5], ["O", "4e", 0.1885, 0.0228, 0.27], ["O", "4e", 0.2726, 0.6931, 0.0422], ["O", "4e", 0.3556, 0.2287, 0.0446]], "relaxed_in": "r²SCAN", "starting_structure": "a guess, made by putting other elements into another crystal's structure, with its cell estimated from like compounds, by learned potentials and a fit to DFT's volumes"}, "ground_state": {"method": "r²SCAN", "program": "our DFT code", "energy_above_hull_meV_per_atom": 0, "magnetic_order": "ferrimagnetic"}, "notes_on_the_results": {"notes": ["The remaining notes are on the crystal's structure and ground state.", "Without a U, the gap in r²SCAN of a compound with moments on an open d shell can be several times too narrow."]}, "run_times": {"this_property": ["Our DFT code, r²SCAN single point with Bader charges (20 atoms, 150 k-points, spin-polarised): 46 s on 16 vCPUs (Intel Xeon)."]}}